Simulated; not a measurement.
{"series": "Zn at the Σ9 (114)[1-10] symmetric tilt boundary of fcc metals", "what_changes": "the host", "about": "These values are gathered from the members' own records, and the series may have further members that aren't given here. A pair of members is compared in the methods that have both. The methods disagree on it if two put it in opposite orders, each by more than any stated margin, and it's otherwise too close to tell if one is within that margin. Signs are counted likewise. A percentage is null where the mean size is within the margin. Agreement between methods doesn't show that they're right.", "quantities": [{"quantity": "segregation energy, in eV: the guest's lowest form at the boundary less its lowest in the bulk, so negative where it's bound", "methods_and_checks": ["r²SCAN relaxations, from a learned potential's search, with the other methods as single points on those structures, scaled to their own lattices. They're at 0 K, with one guest in a small periodic cell. In our tests on 14 cases in metals, twice the area moved the lowest segregation energy by 0.04 eV on average (6% of the mean size, and at most 0.20 eV), and the change in the work of separation by 0.05 eV on average (5% of the mean size, and at most 0.39 eV). Harder searches on other potentials found a form over 0.05 eV lower, in the bulk or at the boundary, in none of 40 random cases, and on the faces in 1 of 40. This sort missed its lab check, of segregation energies in metals. Differences between guests' enthalpies in one metal were off by 0.43 eV, or 139% of their measured size. The median of three of our higher-energy boundaries stood for a polycrystal. Ours is the lowest site's energy at 0 K, while a measurement is made hot, and averages over many sites."], "members": [{"member": "Cu", "r²SCAN": -0.08, "PBEsol": -0.09, "RPBE": -0.08}, {"member": "Rh", "r²SCAN": -0.28, "PBEsol": -0.28, "RPBE": -0.29}, {"member": "Ir", "r²SCAN": -0.48, "PBEsol": -0.53, "RPBE": -0.47}], "agreement": {"margin": 0.05, "all methods": {"on_each_member's_sign": {"agree": 3, "disagree": 0}, "on_each_pair's_order": {"agree": 3, "disagree": 0}}, "PBEsol against r²SCAN": {"on_each_member's_sign": {"agree": 3, "disagree": 0}, "on_each_pair's_order": {"agree": 3, "disagree": 0}, "mean_difference": -0.02, "mean_absolute_difference_as_percent_of_the_mean_size": 7.1, "mean_absolute_difference_in_changes_between_members_as_percent_of_their_mean_size": 12.5}, "RPBE against r²SCAN": {"on_each_member's_sign": {"agree": 3, "disagree": 0}, "on_each_pair's_order": {"agree": 3, "disagree": 0}, "mean_difference": 0.0, "mean_absolute_difference_as_percent_of_the_mean_size": 2.4, "mean_absolute_difference_in_changes_between_members_as_percent_of_their_mean_size": 5.0}}}, {"quantity": "change in the ideal work of separation, in eV for each guest, when the boundary is parted into two free faces, with the guest in its lowest form on or just under either face", "methods_and_checks": ["r²SCAN relaxations, from a learned potential's search, with the other methods as single points on those structures, scaled to their own lattices. They're at 0 K, with one guest in a small periodic cell. In our tests on 14 cases in metals, twice the area moved the lowest segregation energy by 0.04 eV on average (6% of the mean size, and at most 0.20 eV), and the change in the work of separation by 0.05 eV on average (5% of the mean size, and at most 0.39 eV). Harder searches on other potentials found a form over 0.05 eV lower, in the bulk or at the boundary, in none of 40 random cases, and on the faces in 1 of 40. This sort passed its lab check, of the sign of a guest's effect on cohesion in metals. Most of those measurements are loose, and the size of the change is unchecked."], "members": [{"member": "Cu", "r²SCAN": -0.22, "PBEsol": -0.22, "RPBE": -0.17}, {"member": "Rh", "note": "In r²SCAN, on the faces, the cell without the guest is magnetic, which may be an artefact. So its faces are metastable, and the value of a guest that disturbs them is unsure by up to about 0.5 eV.", "r²SCAN": -0.54, "PBEsol": -0.68, "RPBE": -0.51}, {"member": "Ir", "note": "The parted cell's thin grains or its second boundary changed as it relaxed. ", "r²SCAN": -0.81, "PBEsol": -0.9, "RPBE": -0.81}], "agreement": {"margin": 0.05, "all methods": {"on_each_member's_sign": {"agree": 3, "disagree": 0}, "on_each_pair's_order": {"agree": 3, "disagree": 0}}, "PBEsol against r²SCAN": {"on_each_member's_sign": {"agree": 3, "disagree": 0}, "on_each_pair's_order": {"agree": 3, "disagree": 0}, "mean_difference": -0.0767, "mean_absolute_difference_as_percent_of_the_mean_size": 14.6, "mean_absolute_difference_in_changes_between_members_as_percent_of_their_mean_size": 23.7}, "RPBE against r²SCAN": {"on_each_member's_sign": {"agree": 3, "disagree": 0}, "on_each_pair's_order": {"agree": 3, "disagree": 0}, "mean_difference": 0.0267, "mean_absolute_difference_as_percent_of_the_mean_size": 5.1, "mean_absolute_difference_in_changes_between_members_as_percent_of_their_mean_size": 8.5}}}]}